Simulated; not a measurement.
{"property": "binding of a point defect to a dislocation", "host": "Ir", "host_structure": "fcc", "dislocation": "1/2⟨110⟩ edge dislocation", "burgers_vector": "1/2⟨110⟩, 2.71 Å long", "line": "⟨112⟩", "glide_plane": "{111}", "defect": "Ti in place of Ir", "series": ["Substitutes for Ir, and its vacancy, at the 1/2⟨110⟩ edge dislocation in Ir, by defect", "Ti in place of Ir at the dislocations of Ir, by dislocation", "Substitutional Ti at the 1/2⟨110⟩ edge dislocation in fcc elements, by host"], "definition": "The defect's energy in the perfect crystal less that at its best place found at the core, each over the same cell without it, so that a positive value means attraction. The defect is defined by the atoms added and removed, and may take any shape.", "cell": "A periodic cell of 744 atoms, 9.4 Å long along the line, has two straight dislocations of opposite sign. Each lies 24 Å from the nearest other, and the cell was strained to cancel its mean normal stresses across the line, which leaves shear stresses of up to 1.7 GPa. Like dislocations repeat every 42 Å on a glide plane, which makes a split or spread core narrower than a lone one. One dislocation takes the defect.", "method": "Plane-wave PAW DFT in our DFT code, at 0 K, with no vibrations or spin–orbit coupling. Every run has a cutoff of 330 eV (the middle of its fade, and below the program's default for many elements), with our DFT code's larger frozen core for Ir, and Gaussian smearing of 0.25 eV. PBEsol relaxed the structures, at its own lattice. The values in r²SCAN and RPBE are single points on those, scaled to each one's own volume. Each supercell's energy follows our DFT code's search for lower electronic states, magnetic ones included. The reference is a perfect supercell of 288 atoms with the same length along the line. Forces are under 0.02 eV/Å, with the atoms over 11 Å across the line from the defect held, on a 1×1×2 k-mesh that is shifted by a quarter step. Half-shifted meshes of 2×2×7 and 3×3×7 in the two cells, run from the same moments with no new search, change PBEsol's binding by -0.02 eV, which is added to each method's value. They also decide between places within 0.08 eV.", "search": "At the core the learned potential PET-MAD made 47 relaxations, from unlike sites and from random leaps. DFT relaxed 6 structures: the lowest of those and some sites picked for their strain or bonding. The perfect crystal was searched likewise, with 1 in DFT.", "known_errors": "This kind of calculation narrowly missed its check against measurements. r²SCAN gave 9 of 13 bindings within a factor of 1.5 (median error 18%), while H in Al, N in Fe, O in Ta and Ag in Al were 36 to 70% too weak. Differences between like cases had 13 of 16 signs right, but a median error of 53%, where 50% was allowed. That covers only the hosts Al, Fe, Ni, Cu, Ag, Ta and W. In a test with embedded-atom potentials, this cell bound a vacancy 16% more strongly in Al and 26% more strongly in Cu than a cell over twice as wide. In 5 DFT repeats, a line at least half as long again changed the binding by 0.015 eV (3%) on average. In 11 random cases, a search twice as wide and from another seed changed none by over 0.03 eV (3%). On nine bindings in Al, Cu, Mo and W, eight of them in smaller cells, r²SCAN in VASP differed by 0.012 eV (2%) on average, and by at most 0.035 eV (9%). On 27 in Al, Nb and Ta it differed by 0.029 eV (4%) on average, and most for Fe, whose moments differed too: by 0.12 eV (14%) in Ta, and by 0.23 eV in Nb, where our DFT code found no binding. In 58 tests of r²SCAN, PBEsol and RPBE on small cells, these settings gave forces within 0.5% of those at 600 eV with the default cores.", "binding_energy_eV": {"PBEsol": 0.48, "r²SCAN": 0.54, "RPBE": 0.47}, "agreement": "All find attraction. They span 0.07 eV, or 14% of their mean size.", "by_place": {"about": "PBEsol's binding at each unlike place that it relaxed, on the relaxations' mesh, plus the finer meshes' change of the best place's binding. So the other rows can be 0.1 eV off.", "columns": ["x from the core's middle (Å)", "y", "the clean site's volume (% over the crystal's)", "nearest atoms", "binding (eV)"], "rows": [[-0.2, 1.3, 5.8, "12 Ir at 2.54–2.92 Å", 0.48], [1.2, 1.3, 6.6, "12 Ir at 2.55–2.97 Å", 0.48], [-3.1, 1.3, 8.3, "12 Ir at 2.58–3.02 Å", 0.42], [3.7, -3.2, -3.4, "12 Ir at 2.58–2.73 Å", 0.07], [18.2, -0.3, 0.0, "12 Ir at 2.69–2.71 Å", 0.01, "between the dislocations"], [-4.1, -0.9, -2.1, "11 Ir at 2.53–2.79 Å", -0.09]]}, "structures_in_PBEsol": {"about": "Of the main states. Atoms are given in Å from the guest, with z along the line, and at the core y normal to {111}. The crystal's nearest neighbours are 2.71 Å apart. A Löwdin charge depends on its basis, and suits only a comparison of the two places.", "clean_core": {"atoms_unlike_the_crystal's_by_common_neighbour_analysis_in_4.69_ang_of_line": {"hcp": 8, "other": 9}}, "at_the_core": {"ang_from_the_core's_middle": 1.3, "side": "away from the extra half-plane (stretched)", "clean_site's_Voronoi_volume_percent_over_the_crystal's": 5.8, "nearest_atoms": "12 Ir at 2.54–2.92 Å", "ang_off_its_site": 0.03, "host_atoms_that_moved_over_0.3_bonds": 0, "Lowdin_charge_e": 0.32, "moment_added_to_the_cell_muB": 0.0, "atoms": ["Ti 0.00 0.00 0.00", "Ir 0.01 -2.14 -1.36", "Ir -1.40 2.15 0.60", "Ir 1.41 2.15 0.60", "Ir -1.28 -2.19 1.03", "Ir -1.40 0.04 2.36", "Ir 1.42 0.03 2.36", "Ir 1.31 -2.19 1.03", "Ir 0.01 2.14 -1.76", "Ir 1.48 0.02 -2.36", "Ir -1.48 0.02 -2.36", "Ir 2.92 0.04 -0.04", "Ir -2.92 0.05 -0.04", "Ir -2.55 -2.25 -1.28", "Ir 2.57 -2.26 -1.28", "Ir 0.01 2.18 2.96", "Ir 0.01 -2.21 3.36", "Ir 2.91 2.17 -1.74", "Ir -2.90 2.18 -1.75"]}, "in_the_perfect_crystal": {"nearest_atoms": "12 Ir at 2.69–2.70 Å", "ang_off_its_site": 0.0, "host_atoms_that_moved_over_0.3_bonds": 0, "Lowdin_charge_e": 0.27, "moment_added_to_the_cell_muB": 0.0, "atoms": ["Ti 0.00 0.00 0.00", "Ir 1.35 0.00 2.33", "Ir -1.35 0.00 -2.33", "Ir -1.35 0.00 2.33", "Ir 1.35 0.00 -2.33", "Ir 2.69 0.00 0.00", "Ir -2.70 0.00 0.00", "Ir 0.00 -2.20 1.56", "Ir 1.35 -2.20 -0.78", "Ir 0.00 2.20 -1.56", "Ir -1.35 2.20 0.78", "Ir -1.35 -2.20 -0.78", "Ir 1.35 2.20 0.78", "Ir 2.70 -2.21 1.56", "Ir -2.70 2.21 -1.56", "Ir 2.70 2.21 -1.56", "Ir -2.70 -2.21 1.56", "Ir 0.00 -2.21 -3.12", "Ir 0.00 2.21 3.12"]}}, "run_times": ["PBEsol relaxation of the host alone in the dipole's cell, with a search for lower electronic states, in our DFT code (744 atoms): 332 s on one H200.", "a search of a defect's sites and shapes, with the learned potential PET-MAD, 2 runs (288 to 744 atoms): 94 to 197 s each on 16 vCPUs (Intel Xeon).", "PBEsol relaxation of the defect in the dipole's cell, with a search for lower electronic states, in our DFT code, 4 runs (744 atoms): 302 to 348 s each on one H100.", "PBEsol relaxation of the defect in the dipole's cell, with a search for lower electronic states, in our DFT code, 2 runs (744 atoms): 331 to 343 s each on one H200.", "PBEsol single point of the host alone in the dipole's cell, on a finer mesh, in our DFT code (744 atoms): 432 s on one H100.", "PBEsol single point of the defect in the dipole's cell, on a finer mesh, in our DFT code, 2 runs (744 atoms): 325 s each on one H200.", "PBEsol single point of the defect in the dipole's cell, on a finer mesh, in our DFT code (744 atoms): 412 s on one H100.", "r²SCAN single point of the defect in the dipole's cell, with a search for lower electronic states, in our DFT code (744 atoms): 458 s on one H200.", "r²SCAN single point of the host alone in the dipole's cell, with a search for lower electronic states, in our DFT code (744 atoms): 437 s on one H100.", "RPBE single point of the defect in the dipole's cell, with a search for lower electronic states, in our DFT code (744 atoms): 282 s on one H200.", "RPBE single point of the host alone in the dipole's cell, with a search for lower electronic states, in our DFT code (744 atoms): 259 s on one H100.", "PBEsol relaxation of the host alone in the perfect supercell, with a search for lower electronic states, in our DFT code (288 atoms): 1,248 s on 16 vCPUs (AMD EPYC).", "PBEsol relaxation of the defect in the perfect supercell, with a search for lower electronic states, in our DFT code (288 atoms): 2,269 s on 16 vCPUs (AMD EPYC).", "PBEsol single point of the host alone in the perfect supercell, on a finer mesh, in our DFT code (288 atoms): 49 s on one H200.", "PBEsol single point of the defect in the perfect supercell, on a finer mesh, in our DFT code (288 atoms): 53 s on one H200.", "r²SCAN single point of the defect in the perfect supercell, with a search for lower electronic states, in our DFT code (288 atoms): 3,248 s on 16 vCPUs (AMD EPYC).", "r²SCAN single point of the host alone in the perfect supercell, with a search for lower electronic states, in our DFT code (288 atoms): 2,017 s on 16 vCPUs (AMD EPYC).", "RPBE single point of the defect in the perfect supercell, with a search for lower electronic states, in our DFT code (288 atoms): 1,858 s on 16 vCPUs (AMD EPYC).", "RPBE single point of the host alone in the perfect supercell, with a search for lower electronic states, in our DFT code (288 atoms): 1,355 s on 16 vCPUs (AMD EPYC)."]}